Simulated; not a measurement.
{"reaction": "MoCp(CO)(NO) + Si2H6 → Mo(SiH3)2Cp(CO)(NO)", "what": "Oxidative addition in the gas: the metal inserts into the Si–SiH3 bond of Si2H6.", "abbreviations": {"Cp": "cyclopentadienyl, C5H5"}, "about": "One reaction of two uncharged molecules in the gas. The first is a precursor for atomic layer or chemical vapour deposition, a fragment of one or the product of its earlier exchanges, and the other a co-reactant, etchant, by-product or radical that it may meet. Such reactions run where doses overlap, and are only analogues of those on a surface. The reaction was listed by rule, so the same pair may react faster in another way, and its molecules may never have been made. Each is taken as a monomer, though some, such as BH3 and many of Al's, dimerise. Formulas show which atoms are joined, and no multiple bonds.", "method": {"program": "PySCF 2.15.1, in Gaussian basis sets with density fitting. Elements beyond Kr have scalar-relativistic core potentials, and lighter ones no relativity.", "search": "The learned potential OrbMol-v2 searched each molecule's shapes, conformers and spins. It sought the path from random guesses with the bonds half made, and by drawing the free molecules together, and followed each saddle down on both sides. Isomers of one complex are taken to interconvert freely.", "structures": "The lowest few forms of each molecule and the lowest path's saddles were relaxed in ωB97X-D3(BJ), in def2-TZVP with def2-SVP on C and H. So were that path's intermediates, and the reactants' complex and the deepest one where the potential binds them by over 34 kJ/mol, in one whole spin. That functional also gave the harmonic vibrations (by finite differences), the dipoles, the Mayer bond orders and the Hirshfeld charges, whose free atoms are spherical, spin-restricted Hartree–Fock ones. A structure that is marked as repeated is ωB97X-V's instead, as are its vibrations.", "energies": "Single points on those structures in def2-TZVPD, with no counterpoise correction. ωB97M-V is the main method, and each molecule has the spin that is lowest in it. Open shells are unrestricted, and so is a singlet saddle, pair's complex or molecule with a partly filled d shell, where ωB97X-D3(BJ) finds that lower. Those states were tested for stability only in that functional, from which the others start. The d⁰ molecules of Cr, Ru and Os were tested too, unless a doubt says otherwise, but are taken as open shells only where all four functionals prefer that by 8 kJ/mol or more, since exact exchange favours it. Other singlet molecules are restricted and untested. r²SCAN has no exact exchange, and usually puts barriers too low. Spin–orbit coupling is left out, but for the levels of free O, OH and halogen atoms, which are from separate first-order PBE0 runs in our DFT code.", "thermal_terms": "Ideal gases at 1 bar, of rigid rotors with unscaled harmonic vibrations, each in one conformer. The entropy of modes under about 100 cm⁻¹ is damped by Grimme's formula. All the methods share these terms."}, "known_errors": ["Against measurements on small molecules, ωB97M-V missed three of our five marks. Its reaction enthalpies are off by 7 kJ/mol on average (8%) in 27 cases with no transition metal, which passed, and by 20 (24%) in 14 with one, which missed. Its 16 rates of abstraction are off threefold on average, which passed. Its 12 other rates are off twentyfold, and their changes between like cases by 106%, which missed. The worst are its only two of transition metals: Ti(NMe2)4 with NH3 is ten million times too slow, for no known reason, and Fe(CO)4 with H2, which changes spin, 20,000 times too fast. Its 20 activation energies are off by 7 kJ/mol (42%), which missed. In that order CCSD(T), which lacks that Ti case, is off by 6%, 16%, elevenfold, eightfold and 21%. Four more cases have no calculated rate. Nearly all the rates are of silanes and germanes, and none is of Mo, W, Ru, Rh or Ir, nor of an exchange between centres, a silylation, an addition to an oxo or a transfer of O.", "In 47 random cases with a rate, most of them small, a separate search from other random starts gave one over ten times higher in 1 (2%), by 300,000 times, and over ten times lower in 2.", "DFT refines only the potential's lowest saddle for a stage, unless that fails. "], "molecules": {"MoCp(CO)(NO)": {"repeated": "So it was repeated in ωB97X-V, which gave any structure and vibrations here. ", "spin": "singlet", "other_spins_over_it_kJ_mol": {"triplet": {"ωB97M-V": 16.7, "PW6B95-D3(BJ)": 25.8, "PBE0-D3(BJ)": 17.0, "r²SCAN-D4": 19.1}}, "charges_e": ["Mo +0.43"], "dipole_D": 4.11, "symmetry_number": 1}, "Si2H6": {"spin": "singlet", "reacting_bonds": ["Si–Si 2.33 Å, order 0.95"], "charges_e": ["Si +0.20"], "dipole_D": 0.0, "symmetry_number": 6}, "Mo(SiH3)2Cp(CO)(NO)": {"spin": "singlet", "reacting_bonds": ["Mo–Si 2.51 Å, order 0.82"], "charges_e": ["Mo +0.31"], "dipole_D": 4.22, "symmetry_number": 1}}, "the_parted_bond_in_the_product": "Si–Si 4.68 Å, order 0.00", "reaction_enthalpy_at_298_K_kJ_mol": {"ωB97M-V": -183.0, "PW6B95-D3(BJ)": -177.4, "PBE0-D3(BJ)": -186.5, "r²SCAN-D4": -181.5, "range": "9.1 kJ/mol, 5% of their mean size", "signs": "agree"}, "of_which_zero_point_kJ_mol": 10.6, "reaction_entropy_at_298_K_J_mol_K": -182.6, "ωB97M-V_reaction_free_energy_at_1_bar_kJ_mol": {"100 °C": -114.4, "200 °C": -95.8, "300 °C": -77.3, "400 °C": -58.9}, "paths": [{"whole_spin": "singlet", "tries": 312, "path": "None was found, which doesn't show that the reaction is slow.", "lowest_complexes_found": [{"what": "the reactants' complex", "enthalpy_over_the_free_reactants_at_298_K_kJ_mol": {"ωB97M-V": -156.9, "PW6B95-D3(BJ)": -156.7, "PBE0-D3(BJ)": -167.1, "r²SCAN-D4": -161.4, "range": "10.4 kJ/mol, 6% of their mean size", "signs": "agree"}, "entropy_at_298_K_J_mol_K": -174.0, "parting": ["Si–Si 2.33 Å, order 0.93"], "forming": ["Mo–Si 2.50 Å, order 0.73", "Mo–Si 3.81 Å, order 0.02"], "other_bonds_between_the_two": ["Mo–H 1.73 Å, order 0.59"], "charge_on_the_first_reactants_atoms_e": 0.18}]}], "run_times": ["search over shapes, conformers and spins, with the learned potential OrbMol-v2, 3 runs (8 to 23 atoms): 16 to 211 s each on 4 vCPUs (AMD EPYC, Intel Xeon).", "ωB97X-D3(BJ) relaxations and vibrations, and single points in four functionals, in PySCF (15 atoms): 5,274 s on 8 vCPUs (AMD EPYC).", "ωB97X-D3(BJ) relaxations and vibrations, and single points in four functionals, in PySCF (8 atoms): 60 s on 4 vCPUs (AMD EPYC).", "ωB97X-D3(BJ) relaxations and vibrations, and single points in four functionals, in PySCF (23 atoms): 5,668 s on 16 vCPUs (AMD EPYC).", "search for a reaction's path, with the learned potential OrbMol-v2, 2 runs (23 atoms): 1,467 to 1,937 s each on 16 vCPUs (AMD EPYC).", "ωB97X-D3(BJ) relaxation of a complex, its vibrations, and single points in four functionals, in PySCF (23 atoms): 4,332 s on 16 vCPUs (AMD EPYC).", "ωB97X-V relaxations and vibrations, and single points in four functionals, in PySCF (15 atoms): 2,384 s on 32 vCPUs (AMD EPYC)."]}